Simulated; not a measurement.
{"material": "R-3m AgInO₂(01-12) on Fm-3m MgO(100)", "family": "junctions of semiconductors and insulators", "design": {"substrate": "MgO", "film": "AgInO2", "fit": 1}, "method": "One abrupt interface between two stoichiometric slabs in vacuum, at 0 K, with the film strained to the substrate. Indices are on the axes of each space group's standard setting. Each crystal was relaxed beforehand in r²SCAN+rVV10 in VASP. The learned potential PET-MAD ranked its faces and endings, and with D3 chose the arrangement, and but for magnetic metals and some other magnets set the film's thinning and inner displacements and each slab's far face, which DFT holds as they are. r²SCAN+rVV10 in our DFT code (PAW, 480 eV, dipole correction) relaxed up to 6 Å on each side of the interface, and the same atoms of each slab alone, for up to three pairs of endings. The values are those of the pair with the highest work of separation less the cost of its two cuts, which is the potential's less what the bare slabs gain in DFT. Band edges are those of the unstrained bulk crystals in HSE06, plus any spin–orbit shift from r²SCAN in VASP, lined up by the atoms' potentials in each slab's middle, and followed to the interface along any field there.", "check_against_measurements": {"summary": "The valence offsets were compared with published measurements on 103 pairs, whatever face was measured, and the conduction offsets on 40, many of them derived from measured gaps. They were 0.91 and 0.93 eV off (root mean square). Half of the valence offsets were within 0.38 eV, but 19 missed by over 1 eV, and the worst by 3.9 eV. Sorted afterwards, those with a face that is said to be made neutral by a partly filled plane, or with a warning of a field, did no better than predicting no change, and those with a gap of over 6 eV were about 1.2 eV off. The work and the dipole are unchecked. About a fifth of the library was added after this comparison: most of its magnets, ordered alloys and semimetals, every crystal of over 24 atoms, and those with Pr, Nd or a noble gas.", "properties": {"valence offset": {"bar": "missed, with a mean error in a change of 0.92 eV, against a bar of 0.35 and 1.76 for predicting no change", "least_change_taken_as_resolved": "0.95 eV"}, "conduction offset": {"bar": "missed, with a mean error in a change of 0.70 eV, against a bar of 0.35 and 1.42 for predicting no change", "least_change_taken_as_resolved": "0.95 eV"}}}, "known_limit": "Our DFT code often warns that a k-mesh, which is shifted off Γ, lacks the crystal's symmetry. For 107 bulk crystals with that warning, the HSE06 gaps were within 0.1 eV of VASP's. Its effect on the slabs is untested.", "warnings": ["Nothing tests how far the two crystals would react in time, or whether this interface could be grown. Other faces, endings or oxygen contents can give very different values."], "substrate": {"formula": "MgO", "space_group": "Fm-3m", "lattice_lengths_A": [4.185, 4.185, 4.185], "face": "(100)", "cells_in_the_ending": 1, "outer_planes_before_relaxing": "MgO, MgO at 2.1 Å", "on_the_relaxed_bare_face": "each element's outermost atom lies at a depth of 0.0 Å for O and 0.0 Å for Mg", "hse06_gap_eV": 6.69, "r2scan_rvv10_gap_without_spin_orbit_coupling_eV": 5.78, "spin_orbit_coupling_included": false, "bare_ionisation_energy_eV": 6.3, "bare_electron_affinity_eV": -0.39}, "film": {"formula": "AgInO2", "space_group": "R-3m", "lattice_lengths_A": [3.275, 3.275, 18.912], "face": "(01-12)", "cells_in_the_ending": 1, "outer_planes_before_relaxing": "O, AgIn at 0.6 Å, O at 1.2 Å, O at 2.7 Å", "on_the_relaxed_bare_face": "each element's outermost atom lies at a depth of 0.0 Å for O, 0.6 Å for In and 0.7 Å for Ag", "note": "The lattice lengths are the unstrained crystal's, and the bare levels the strained film's.", "hse06_gap_eV": 1.62, "r2scan_rvv10_gap_without_spin_orbit_coupling_eV": 0.7, "spin_orbit_coupling_included": true, "bare_ionisation_energy_eV": 6.23, "bare_electron_affinity_eV": 4.61}, "fit": "2 cells of AgInO₂(01-12) on 5 of MgO(100), with [01-1-1] along [01-3], in 43.8 Å² and 162 atoms; the film is strained by +1.0% and +0.5% in the plane and −0.7% along its normal", "values": {"valence_offset_eV": 0.9, "conduction_offset_eV": -4.18, "work_of_separation_J_per_m2": 0.92, "shortest_distance_across_A": 2.15, "interface_dipole_eV": 0.83, "alignment": "straddling (type I), with the lower conduction edge in AgInO₂ and the higher valence edge in AgInO₂"}, "standard_errors": {}, "definitions": {"valence_offset_eV": "The film's valence edge less the substrate's.", "conduction_offset_eV": "The film's conduction edge less the substrate's.", "work_of_separation_J_per_m2": "The energy to part the interface into two relaxed slabs, with the film still strained.", "shortest_distance_across_A": "The shortest distance between an atom of the substrate and one of the film.", "interface_dipole_eV": "How far joining raises the film's levels against the substrate's, from where a common vacuum level puts them."}, "search": ["the learned potential PET-MAD, with D3's dispersion, relaxed 32 placings, and has a work of separation of 1.08 J/m² for this one", "MgO ends, before relaxing and in one cell of its face, in MgO, MgO at 2.1 Å", "AgInO₂ ends, before relaxing and in one cell of its face, in O, AgIn at 0.6 Å, O at 1.2 Å, O at 2.7 Å"], "other_endings": [], "bonding": "shortest distance across 2.15 Å (O–Mg, the film's atom first); contacts within 1.17 times their covalent radii and 0.7 Å of both atoms' shortest: O–Mg 4.6 per nm² at 2.15–2.16 Å, In–O 2.3 per nm² at 2.37 Å, Ag–Mg 4.6 per nm² at 3.12–3.35 Å, In–Mg 2.3 per nm² at 3.16 Å", "structure": {"cell_A": [[2.959, 5.918, 0.0], [-5.918, 2.959, 0.0], [0.0, 0.0, 56.0]], "symbols": "Mg O Mg O Mg O Mg O Mg O Mg O Mg O Mg O Mg O Mg O Mg O Mg O Mg O Mg O Mg O Mg O Mg O Mg O Mg O Mg O Mg O Mg O Mg O Mg O Mg O Mg O Mg O Mg O Mg O Mg O Mg O Mg O Mg O Mg O Mg O Mg O Mg O Mg O Mg O Mg O Mg O Mg O Mg O Mg O Mg O O Ag In O O Ag In O O Ag In O O Ag In O O Ag In O O Ag In O O Ag In O O Ag In O O Ag In O O Ag In O O Ag In O O Ag In O O Ag In O O Ag In O O Ag In O O Ag In O O Ag In O O Ag In O", "substrate_atoms": 90, "positions_from_the_learned_potential_A": [[-2.96, 2.96, 7.23], [-1.48, 4.44, 7.21], [-1.48, 4.44, 9.32], [-2.96, 2.96, 9.33], [-0.0, 5.92, 11.41], [-1.48, 4.44, 11.43], [-1.48, 4.44, 13.51], [-2.96, 5.92, 13.51], [-2.96, 2.96, 15.6], [-1.48, 4.44, 15.6], [-1.48, 4.44, 17.7], [-0.0, 2.96, 17.7], [-2.96, 2.96, 19.8], [-1.48, 4.43, 19.77], [-1.48, 4.44, 21.89], [-2.98, 2.96, 21.86], [-2.97, 2.94, 23.92], [-1.48, 4.41, 23.9], [-2.96, 5.92, 7.23], [-1.48, 7.4, 7.21], [-1.48, 7.4, 9.32], [-2.96, 5.92, 9.33], [-2.96, 2.96, 11.41], [-1.48, 7.4, 11.43], [-1.48, 7.4, 13.51], [-2.96, 8.88, 13.51], [-2.96, 5.92, 15.6], [-1.48, 7.4, 15.6], [-1.48, 7.4, 17.7], [-0.0, 5.92, 17.7], [-2.96, 5.91, 19.8], [-1.48, 7.39, 19.77], [-1.5, 7.37, 21.9], [-2.96, 5.9, 21.86], [-2.91, 5.89, 24.2], [-1.46, 7.39, 23.98], [2.96, 5.92, 7.23], [-4.44, 4.44, 7.21], [-4.44, 4.44, 9.32], [2.96, 5.92, 9.33], [-2.96, 5.92, 11.41], [-4.44, 4.44, 11.43], [-4.44, 4.44, 13.51], [0.0, 2.96, 13.51], [0.0, 0.0, 15.6], [-4.44, 4.44, 15.6], [-4.44, 4.44, 17.7], [-2.96, 2.96, 17.7], [-5.91, 2.96, 19.8], [-4.44, 4.44, 19.76], [-4.44, 4.46, 21.91], [-5.9, 2.98, 21.86], [2.94, 5.91, 23.95], [-4.49, 4.4, 24.12], [-0.0, 2.96, 7.23], [1.48, 4.44, 7.21], [1.48, 4.44, 9.32], [-0.0, 2.96, 9.33], [2.96, 5.92, 11.41], [1.48, 4.44, 11.43], [1.48, 4.44, 13.51], [0.0, 5.92, 13.51], [0.0, 2.96, 15.6], [1.48, 4.44, 15.6], [1.48, 4.44, 17.7], [-2.96, 5.92, 17.7], [0.0, 2.96, 19.8], [1.48, 4.44, 19.77], [1.5, 4.42, 21.9], [0.01, 2.95, 21.87], [0.02, 3.04, 24.06], [1.54, 4.47, 23.91], [-0.0, 5.92, 7.23], [-1.48, 1.48, 7.21], [-1.48, 1.48, 9.32], [-0.0, 5.92, 9.33], [-0.0, 2.96, 11.41], [-1.48, 1.48, 11.43], [-1.48, 1.48, 13.51], [-2.96, 2.96, 13.51], [0.0, 5.92, 15.6], [-1.48, 1.48, 15.6], [-1.48, 1.48, 17.7], [2.96, 5.92, 17.7], [0.0, 5.92, 19.8], [-1.48, 1.48, 19.77], [-1.47, 1.49, 21.9], [0.01, 5.92, 21.86], [0.01, 5.91, 23.96], [-1.5, 1.49, 23.99], [-3.85, 2.75, 48.79], [-1.78, 6.89, 48.13], [-1.87, 3.01, 48.18], [-2.71, 5.04, 47.75], [-1.98, 2.79, 46.05], [0.08, 6.92, 45.49], [-2.87, 4.71, 45.58], [-0.82, 5.12, 44.99], [-3.08, 4.27, 43.45], [-3.99, 2.48, 42.87], [-1.03, 4.7, 42.87], [-1.93, 6.62, 42.29], [-1.24, 4.26, 40.75], [-2.14, 2.48, 40.17], [-2.14, 6.18, 40.17], [-0.09, 6.61, 39.59], [-2.35, 5.74, 38.06], [-3.25, 3.95, 37.48], [-0.3, 6.17, 37.48], [-4.16, 2.16, 36.9], [-0.51, 5.73, 35.36], [-1.41, 3.94, 34.78], [-1.41, 7.64, 34.78], [-2.31, 2.16, 34.2], [-1.62, 7.2, 32.66], [-2.52, 5.41, 32.08], [-2.52, 1.72, 32.08], [-3.42, 3.63, 31.5], [0.22, 7.24, 29.95], [-0.67, 5.43, 29.48], [-3.63, 3.22, 29.4], [-1.56, 3.64, 28.89], [-3.75, 2.87, 27.18], [-1.75, 6.95, 26.93], [-1.72, 3.42, 26.8], [-2.72, 5.25, 26.21], [-0.89, 1.27, 48.79], [1.18, 5.42, 48.13], [-4.83, 4.49, 48.18], [0.25, 3.56, 47.75], [-4.94, 4.27, 46.05], [-2.87, 8.4, 45.49], [0.09, 3.23, 45.58], [-3.78, 6.6, 44.99], [-0.13, 2.79, 43.45], [-1.03, 1.0, 42.87], [-3.99, 6.18, 42.87], [1.03, 5.14, 42.29], [-4.2, 5.74, 40.75], [-5.1, 3.96, 40.17], [0.82, 4.7, 40.17], [-3.04, 8.09, 39.59], [0.61, 4.26, 38.06], [-0.29, 2.47, 37.48], [-3.25, 7.65, 37.48], [-1.2, 0.68, 36.9], [-3.46, 7.21, 35.36], [-4.37, 5.42, 34.78], [1.55, 6.16, 34.78], [-5.27, 3.64, 34.2], [1.34, 5.72, 32.66], [0.44, 3.94, 32.08], [-5.48, 3.2, 32.08], [-0.47, 2.15, 31.5], [-2.73, 8.69, 29.95], [-3.64, 6.88, 29.44], [-0.68, 1.7, 29.39], [-4.55, 5.1, 28.82], [-0.89, 1.32, 27.23], [1.17, 5.36, 26.82], [-4.73, 4.74, 26.7], [0.22, 3.57, 26.1]], "relaxed_positions_A": [[-2.96, 2.96, 7.23], [-1.48, 4.44, 7.21], [-1.48, 4.44, 9.32], [-2.96, 2.96, 9.33], [-0.0, 5.92, 11.41], [-1.48, 4.44, 11.43], [-1.48, 4.44, 13.51], [-2.96, 5.92, 13.51], [-2.96, 2.96, 15.6], [-1.48, 4.44, 15.6], [-1.48, 4.44, 17.7], [0.0, 2.96, 17.7], [-2.96, 2.95, 19.8], [-1.48, 4.43, 19.8], [-1.49, 4.44, 21.9], [-2.99, 2.96, 21.89], [-2.98, 2.92, 23.93], [-1.5, 4.4, 23.95], [-2.96, 5.92, 7.23], [-1.48, 7.4, 7.21], [-1.48, 7.4, 9.32], [-2.96, 5.92, 9.33], [-2.96, 2.96, 11.41], [-1.48, 7.4, 11.43], [-1.48, 7.4, 13.51], [-2.96, 8.88, 13.51], [-2.96, 5.92, 15.6], [-1.48, 7.4, 15.6], [-1.48, 7.4, 17.7], [0.0, 5.92, 17.7], [-2.96, 5.92, 19.79], [-1.48, 7.39, 19.8], [-1.5, 7.37, 21.91], [-2.97, 5.89, 21.91], [-2.91, 5.9, 24.19], [-1.47, 7.39, 24.01], [2.96, 5.92, 7.23], [-4.44, 4.44, 7.21], [-4.44, 4.44, 9.32], [2.96, 5.92, 9.33], [-2.96, 5.92, 11.41], [-4.44, 4.44, 11.43], [-4.44, 4.44, 13.51], [0.0, 2.96, 13.51], [0.0, 0.0, 15.6], [-4.44, 4.44, 15.6], [-4.44, 4.44, 17.7], [-2.96, 2.96, 17.7], [-5.92, 2.96, 19.8], [-4.44, 4.44, 19.79], [-4.44, 4.46, 21.87], [-5.9, 2.98, 21.9], [2.93, 5.9, 23.97], [-4.51, 4.4, 24.28], [-0.0, 2.96, 7.23], [1.48, 4.44, 7.21], [1.48, 4.44, 9.32], [-0.0, 2.96, 9.33], [2.96, 5.92, 11.41], [1.48, 4.44, 11.43], [1.48, 4.44, 13.51], [0.0, 5.92, 13.51], [0.0, 2.96, 15.6], [1.48, 4.44, 15.6], [1.48, 4.44, 17.7], [-2.96, 5.92, 17.7], [-0.0, 2.96, 19.8], [1.48, 4.44, 19.8], [1.49, 4.42, 21.9], [0.01, 2.94, 21.91], [0.01, 3.04, 24.07], [1.53, 4.47, 23.94], [-0.0, 5.92, 7.23], [-1.48, 1.48, 7.21], [-1.48, 1.48, 9.32], [-0.0, 5.92, 9.33], [-0.0, 2.96, 11.41], [-1.48, 1.48, 11.43], [-1.48, 1.48, 13.51], [-2.96, 2.96, 13.51], [0.0, 5.92, 15.6], [-1.48, 1.48, 15.6], [-1.48, 1.48, 17.7], [2.96, 5.92, 17.7], [0.0, 5.92, 19.8], [-1.48, 1.48, 19.8], [-1.47, 1.49, 21.91], [0.0, 5.92, 21.89], [0.01, 5.91, 23.97], [-1.5, 1.5, 24.04], [-3.82, 2.76, 48.75], [-1.75, 6.9, 48.1], [-1.84, 3.02, 48.15], [-2.68, 5.04, 47.71], [-1.95, 2.8, 46.02], [0.11, 6.92, 45.46], [-2.84, 4.72, 45.54], [-0.79, 5.13, 44.95], [-3.06, 4.28, 43.42], [-3.96, 2.49, 42.84], [-1.0, 4.71, 42.84], [-1.91, 6.62, 42.26], [-1.21, 4.27, 40.72], [-2.11, 2.48, 40.14], [-2.12, 6.18, 40.14], [-0.06, 6.62, 39.56], [-2.33, 5.74, 38.02], [-3.23, 3.96, 37.44], [-0.27, 6.18, 37.44], [-4.13, 2.17, 36.86], [-0.48, 5.74, 35.32], [-1.38, 3.95, 34.74], [-1.38, 7.65, 34.74], [-2.29, 2.16, 34.16], [-1.59, 7.21, 32.63], [-2.49, 5.42, 32.05], [-2.5, 1.72, 32.04], [-3.4, 3.64, 31.46], [0.25, 7.25, 29.92], [-0.63, 5.45, 29.43], [-3.6, 3.24, 29.36], [-1.52, 3.66, 28.87], [-3.7, 2.89, 27.17], [-1.7, 6.98, 26.92], [-1.69, 3.45, 26.76], [-2.68, 5.3, 26.25], [-0.86, 1.28, 48.75], [1.21, 5.42, 48.1], [-4.8, 4.5, 48.15], [0.28, 3.56, 47.71], [-4.91, 4.27, 46.02], [-2.85, 8.4, 45.46], [0.12, 3.24, 45.54], [-3.75, 6.61, 44.95], [-0.1, 2.8, 43.42], [-1.0, 1.01, 42.84], [-3.96, 6.19, 42.84], [1.05, 5.14, 42.26], [-4.17, 5.75, 40.72], [-5.07, 3.96, 40.14], [0.84, 4.7, 40.14], [-3.02, 8.1, 39.56], [0.63, 4.26, 38.02], [-0.27, 2.48, 37.44], [-3.23, 7.66, 37.44], [-1.17, 0.69, 36.86], [-3.44, 7.22, 35.32], [-4.34, 5.43, 34.74], [1.58, 6.17, 34.74], [-5.24, 3.64, 34.16], [1.37, 5.73, 32.63], [0.47, 3.94, 32.05], [-5.45, 3.2, 32.04], [-0.44, 2.16, 31.46], [-2.7, 8.69, 29.92], [-3.61, 6.9, 29.37], [-0.64, 1.72, 29.34], [-4.51, 5.12, 28.79], [-0.86, 1.33, 27.21], [1.21, 5.38, 26.8], [-4.7, 4.74, 26.62], [0.25, 3.6, 26.13]], "largest_force_eV_per_A": 0.02}, "run_times": ["structure search with the learned potential PET-MAD and D3 (162 atoms): 258 s on 16 vCPUs (AMD EPYC).", "r²SCAN+rVV10 potentials and edges of a bulk crystal in our DFT code, 2 runs (2 to 4 atoms): 6 to 7 s each on 16 vCPUs (Intel Xeon).", "HSE06 band edges of a bulk crystal in our DFT code, 2 runs (2 to 4 atoms): 4 to 6 s each on 16 vCPUs (AMD EPYC).", "r²SCAN+rVV10 relaxation of a slab in our DFT code, 3 runs (72 to 162 atoms): 114 to 1,129 s each on 16 vCPUs (AMD EPYC, Intel Xeon).", "r²SCAN+rVV10 single point of a slab in our DFT code, 3 runs (72 to 162 atoms): 44 to 218 s each on 16 vCPUs (AMD EPYC, Intel Xeon)."]}